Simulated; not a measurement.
{"subject": "Diffusion of Al along the coincidence interface of Ru(0001) with Ta-terminated WC-type TaN(0001)", "series": ["Solutes and the host's own atoms diffusing along the coincidence interface of Ru(0001) with Ta-terminated WC-type TaN(0001), in which the moving element changes", "Diffusion of Al along interfaces of Ru (hcp), in which the liner or cap changes"], "method": "Plane-wave PAW r²SCAN, at a cutoff of 510 eV, with no spin–orbit coupling, zero-point energy, tunnelling or entropy. The periodic cell has 187 sites and one defect, 10.8 Å from its images. Its size is fixed, as are the atoms at its second interface, 13.0 Å away through the Ru and 10.9 Å on the other side. The perfect crystal's cell has 96 sites, and meshes that are about as dense. A learned potential proposed the defect's forms and the hops between them, some of several atoms at once, from 4.5 Å into the Ru, where heights are negative, to 1.0 Å beyond the interface. The guest wasn't tried on the sites of the TaN or inside that, where it may lie lower. An optimiser of ours then relaxed on r²SCAN's forces the forms that might be lowest, and the forms and saddles of the lowest routes, aiming at 0.03 eV/Å, on 4 k-points and with a Gaussian smearing of 0.25 eV. Those runs had no spin. It passed by those of the host's hops that the potential, corrected by the case's DFT results, put about 0.3 eV or more under their route's top. Hops in which atoms pass from site to site in a ring round the cell were left out. Each relaxed hop was traced from end to end, in steps that move no atom by more than about 1 Å, so a short one may have no points but its ends and its top. No frequencies were calculated. Each energy is a single point on 25 k-points, with a search for lower electronic states, extrapolated from a smearing of 0.15 eV. There the program solves a few k-points and interpolates to the rest, and the search's trials take a coarser mesh. The other methods are such single points on r²SCAN's deciding structures, on 25 k-points, scaled to their own volume of Ru: PBEsol (480 eV, lengths × 0.9954) and RPBE (480 eV, lengths × 1.0116). Lengths, charges and moments are r²SCAN's. A route is a chain of hops that carries Al on without end, at least partly along the named direction, and its migration barrier is its highest point over that defect's lowest form. A guest and its vacancy or extra atom travel together, within about half the cell's width, so routes on which they part are left out. Each activation energy counts from the lowest state in its own cell, so where the interface binds the mover it can have a higher one than the crystal and still carry more. An activation energy adds the cost of forming that defect from the lowest state of Al in the same cell, with the host's atoms taken from or given to the perfect crystal.", "known_errors": "In random cases without a gap, a second search, twice as hard and on another potential, changed the easiest direction's value by 0.03 eV on average (2% of the mean value), and by over 0.1 eV in 4 of 32, and the other direction's by 0.02 eV on average (1% of the mean value), and by over 0.1 eV in 3 of 32. In tests, mostly of metals' grain boundaries, a new search in a cell of about twice the area changed the easiest direction's value by 0.15 eV on average (8% of the mean value), and by over 0.1 eV in 7 of 12, and the other direction's by 0.13 eV on average (6% of the mean value), and by over 0.1 eV in 3 of 11. One ordered boundary or interface at 0 K isn't a real one, which is more disordered and has many routes.", "lab_check": "This sort missed its lab check, of activation energies along wires' interfaces. Differences between liners or caps were off by 0.39 eV, or 128% of their measured size. Real liners and caps are often amorphous, and ours are crystals.", "clean_interface": {"method": "r²SCAN", "surface_cells_of_wire_and_partner": [16, 13], "angle_between_their_shortest_lattice_vectors_deg": 13.9, "wire_strain_percent": 0, "partner_principal_strains_percent": [2.2, 2.2], "wire_thickness_A": 13.0, "partner_thickness_A": 10.9, "wire_atoms_in_a_full_layer": 16, "wire_atoms_added_at_the_interface": 0, "wires_outer_layers": [{"atoms": 16, "spacing_from_the_partners_first_layer_A": 2.29}], "pairs_across_the_interface": {"Ru-N": {"shortest_A": 3.73}, "Ru-Ta": {"shortest_A": 2.5, "within_3.79_A": {"pairs_per_nm2": 53.3, "mean_A": 3.03}}}, "work_of_separation_J_m2": 5.61, "work_of_parting_one_layer_within_the_wire_J_m2": 4.87, "found_by": "learned potentials' searches over translations and the number of the wire's atoms, with the lowest forms relaxed in r²SCAN. The orientation and termination were chosen, and the interface was kept sharp."}, "in_the_perfect_crystal": [{"defect": "Al on a site", "searched": {"PET-MAD": {"starts": 5, "forms": 1}, "r²SCAN": {"forms": 1}}, "forms": [{"form": "A", "Al": {"neighbours_A": {"Ru": [2.66, 2.66, 2.67, 2.67, 2.67, 2.67, 2.72, 2.72, 2.72, 2.72, 2.72, 2.72]}, "next_atom_beyond_those_A": 3.78, "Voronoi_volume_A3": 13.8, "from_the_nearest_Ru_site_A": 0.0, "Bader_charge_e": 2.05}, "over_the_lowest_form_eV": {"r²SCAN": 0.0}}], "lowest_form_over_the_lowest_state_of_Al_here_eV": {"r²SCAN": 0.0, "PBEsol": 0.0, "RPBE": 0.0}}, {"defect": "Al in place of Ru, with one Ru vacancy", "searched": {"PET-MAD": {"starts": 40, "forms": 11, "paths": 29}, "r²SCAN": {"forms": 8, "paths": 3, "further_tops_looked_at": 2}}, "forms": [{"form": "A", "Al": {"neighbours_A": {"Ru": [2.63, 2.63, 2.67, 2.67, 2.69, 2.71, 2.71, 2.71, 2.71, 2.75, 2.76]}, "next_atom_beyond_those_A": 3.73, "Voronoi_volume_A3": 15.0, "from_the_nearest_Ru_site_A": 0.06, "Bader_charge_e": 1.97}, "emptiest_Ru_site_before_it_was_emptied": {"neighbours_A": {"Ru": [2.64, 2.64, 2.64, 2.64, 2.64, 2.64, 2.7, 2.7, 2.7, 2.7, 2.7, 2.7]}, "next_atom_beyond_those_A": 3.78, "Voronoi_volume_A3": 13.5}, "nearest_atom_to_that_site_now_A": 2.58, "Al_to_that_A": 2.58, "over_the_lowest_form_eV": {"r²SCAN": 0.0}}, {"form": "B", "Al": {"neighbours_A": {"Ru": [2.65, 2.65, 2.65, 2.65, 2.68, 2.68, 2.68, 2.73, 2.73, 2.75, 2.79]}, "next_atom_beyond_those_A": 3.73, "Voronoi_volume_A3": 15.0, "from_the_nearest_Ru_site_A": 0.04, "Bader_charge_e": 1.96}, "emptiest_Ru_site_before_it_was_emptied": {"neighbours_A": {"Ru": [2.64, 2.64, 2.64, 2.64, 2.64, 2.64, 2.7, 2.7, 2.7, 2.7, 2.7, 2.7]}, "next_atom_beyond_those_A": 3.78, "Voronoi_volume_A3": 13.5}, "nearest_atom_to_that_site_now_A": 2.61, "Al_to_that_A": 2.66, "over_the_lowest_form_eV": {"r²SCAN": 0.08}}], "lowest_form_over_the_lowest_state_of_Al_here_eV": {"r²SCAN": 2.63, "PBEsol": 2.81, "RPBE": 2.46}, "main_hops": [{"hop": 1, "between_forms": ["B", "B"], "atoms_that_move_A": [["Al", 2.62]], "Al_at_the_top": {"neighbours_A": {"Ru": [2.37, 2.44, 2.44, 2.53, 2.86, 2.86, 2.86, 2.86]}, "next_atom_beyond_those_A": 3.48, "Voronoi_volume_A3": 16.9, "Bader_charge_e": 2.01}, "top_over_its_two_ends_eV": {"r²SCAN": [0.86, 0.86]}, "top_over_the_lowest_form_eV": {"r²SCAN": 0.94}}, {"hop": 2, "between_forms": ["B", "B"], "atoms_that_move_A": [["Ru", 2.73]], "Ru_at_the_top": {"neighbours_A": {"Al": [2.4], "Ru": [2.45, 2.45, 2.56, 2.8, 2.8, 2.8, 2.81]}, "next_atom_beyond_those_A": 3.44, "Voronoi_volume_A3": 16.8, "Bader_charge_e": -0.34}, "top_over_its_two_ends_eV": {"r²SCAN": [2.04, 2.04]}, "top_over_the_lowest_form_eV": {"r²SCAN": 2.12}}, {"hop": 3, "between_forms": ["A", "B"], "atoms_that_move_A": [["Ru", 2.63]], "Ru_at_the_top": {"neighbours_A": {"Ru": [2.42, 2.47, 2.47], "Al": [2.46]}, "next_atom_beyond_those_A": 2.91, "Voronoi_volume_A3": 17.3, "Bader_charge_e": -0.31}, "top_over_its_two_ends_eV": {"r²SCAN": [2.12, 2.04]}, "top_over_the_lowest_form_eV": {"r²SCAN": 2.12}}], "lowest_route_in_any_direction": {"hops_in_a_repeat": 5, "repeat_A": 2.7, "highest_hop": 3, "migration_barrier_eV": {"r²SCAN": 2.12, "PBEsol": 2.23, "RPBE": 1.97}}}, {"defect": "Al as an interstitial, or on a site beside an interstitial Ru atom", "not_calculated": "The learned potential put this defect's forms, and any routes that it found, over 1 eV above another's."}], "at_the_interface": [{"defect": "Al on a site", "searched": {"PET-MAD": {"starts": 28, "forms": 12}, "r²SCAN": {"forms": 9}}, "forms": [{"form": "A", "Al": {"height_A": -3.21, "neighbours_A": {"Ru": [2.63, 2.66, 2.69, 2.69, 2.7, 2.7, 2.71, 2.71, 2.71, 2.72, 2.74, 2.76]}, "next_atom_beyond_those_A": 3.73, "Voronoi_volume_A3": 13.9, "from_the_nearest_Ru_site_A": 0.06, "Bader_charge_e": 2.02}, "over_the_lowest_form_eV": {"r²SCAN": 0.0}}, {"form": "B", "Al": {"height_A": -3.2, "neighbours_A": {"Ru": [2.6, 2.66, 2.66, 2.69, 2.71, 2.71, 2.71, 2.73, 2.74, 2.75, 2.76, 2.77]}, "next_atom_beyond_those_A": 3.61, "Voronoi_volume_A3": 14.0, "from_the_nearest_Ru_site_A": 0.08, "Bader_charge_e": 2.02}, "over_the_lowest_form_eV": {"r²SCAN": 0.07}}, {"form": "C", "Al": {"height_A": -3.32, "neighbours_A": {"Ru": [2.52, 2.61, 2.62, 2.64, 2.68, 2.7, 2.7, 2.73, 2.73, 2.76, 2.79, 2.8]}, "next_atom_beyond_those_A": 3.65, "Voronoi_volume_A3": 13.7, "from_the_nearest_Ru_site_A": 0.06, "Bader_charge_e": 2.06}, "over_the_lowest_form_eV": {"r²SCAN": 0.07}}], "lowest_form_over_the_lowest_state_of_Al_here_eV": {"r²SCAN": 0.0, "PBEsol": 0.0, "RPBE": 0.0}}, {"defect": "Al in place of Ru, with one Ru vacancy", "searched": {"PET-MAD": {"starts": 292, "forms": 268, "paths": 414}, "r²SCAN": {"forms": 28, "paths": 11, "further_tops_looked_at": 3}}, "forms": [{"form": "A", "Al": {"height_A": -3.32, "neighbours_A": {"Ru": [2.58, 2.62, 2.63, 2.64, 2.64, 2.65, 2.65, 2.7, 2.71, 2.74, 2.78]}, "next_atom_beyond_those_A": 3.57, "Voronoi_volume_A3": 14.3, "from_the_nearest_Ru_site_A": 0.08, "Bader_charge_e": 2.03}, "emptiest_Ru_site_before_it_was_emptied": {"height_A": -1.25, "neighbours_A": {"Ta": [2.5], "Ru": [2.56, 2.6, 2.63, 2.64, 2.64, 2.64, 2.71, 2.73, 2.79]}, "next_atom_beyond_those_A": 3.45, "Voronoi_volume_A3": 14.2}, "nearest_atom_to_that_site_now_A": 2.28, "Al_to_that_A": 2.69, "over_the_lowest_form_eV": {"r²SCAN": 0.0}}, {"form": "B", "Al": {"height_A": -3.38, "neighbours_A": {"Ru": [2.54, 2.58, 2.6, 2.61, 2.63, 2.64, 2.67, 2.69, 2.69, 2.77, 2.78]}, "next_atom_beyond_those_A": 3.68, "Voronoi_volume_A3": 14.0, "from_the_nearest_Ru_site_A": 0.11, "Bader_charge_e": 2.05}, "emptiest_Ru_site_before_it_was_emptied": {"height_A": -1.25, "neighbours_A": {"Ta": [2.5], "Ru": [2.56, 2.6, 2.63, 2.64, 2.64, 2.64, 2.71, 2.73, 2.79]}, "next_atom_beyond_those_A": 3.45, "Voronoi_volume_A3": 14.2}, "nearest_atom_to_that_site_now_A": 2.27, "Al_to_that_A": 2.58, "over_the_lowest_form_eV": {"r²SCAN": 0.07}}, {"form": "C", "Al": {"height_A": -3.25, "neighbours_A": {"Ru": [2.63, 2.65, 2.66, 2.67, 2.68, 2.71, 2.71, 2.72, 2.73, 2.74, 2.77, 2.84]}, "next_atom_beyond_those_A": 3.56, "Voronoi_volume_A3": 14.0, "from_the_nearest_Ru_site_A": 0.1, "Bader_charge_e": 2.01}, "emptiest_Ru_site_before_it_was_emptied": {"height_A": -1.25, "neighbours_A": {"Ta": [2.5], "Ru": [2.56, 2.6, 2.63, 2.64, 2.64, 2.64, 2.71, 2.73, 2.79]}, "next_atom_beyond_those_A": 3.45, "Voronoi_volume_A3": 14.2}, "nearest_atom_to_that_site_now_A": 2.27, "Al_to_that_A": 4.53, "over_the_lowest_form_eV": {"r²SCAN": 0.08}}, {"form": "D", "Al": {"height_A": -1.16, "neighbours_A": {"Ru": [2.6, 2.6, 2.69, 2.75, 2.76, 2.76, 2.77, 2.95], "Ta": [2.79, 2.94, 2.97]}, "next_atom_beyond_those_A": 3.53, "Voronoi_volume_A3": 16.7, "from_the_nearest_Ru_site_A": 0.32, "Bader_charge_e": 1.6}, "emptiest_Ru_site_before_it_was_emptied": {"height_A": -1.11, "neighbours_A": {"Ta": [2.61, 2.86, 3.22], "Ru": [2.63, 2.65, 2.68, 2.69, 2.69, 2.73, 2.75, 2.76, 2.76]}, "next_atom_beyond_those_A": 3.71, "Voronoi_volume_A3": 14.5}, "nearest_atom_to_that_site_now_A": 2.33, "Al_to_that_A": 2.33, "over_the_lowest_form_eV": {"r²SCAN": 1.09}}, {"form": "E", "Al": {"height_A": -1.19, "neighbours_A": {"Ru": [2.6, 2.62, 2.63, 2.64, 2.64, 2.67, 2.81, 2.9], "Ta": [2.81, 2.82, 3.12]}, "next_atom_beyond_those_A": 3.69, "Voronoi_volume_A3": 15.6, "from_the_nearest_Ru_site_A": 0.1, "Bader_charge_e": 1.64}, "emptiest_Ru_site_before_it_was_emptied": {"height_A": -1.11, "neighbours_A": {"Ru": [2.63, 2.63, 2.65, 2.65, 2.65, 2.67, 2.69, 2.74, 2.85], "Ta": [2.74, 2.75, 3.14]}, "next_atom_beyond_those_A": 3.76, "Voronoi_volume_A3": 14.3}, "nearest_atom_to_that_site_now_A": 2.48, "Al_to_that_A": 2.7, "over_the_lowest_form_eV": {"r²SCAN": 1.2}}, {"form": "F", "Al": {"height_A": -1.19, "neighbours_A": {"Ru": [2.59, 2.61, 2.64, 2.65, 2.65, 2.67, 2.72, 2.99], "Ta": [2.8, 2.87, 3.08]}, "next_atom_beyond_those_A": 3.65, "Voronoi_volume_A3": 15.6, "from_the_nearest_Ru_site_A": 0.14, "Bader_charge_e": 1.67}, "emptiest_Ru_site_before_it_was_emptied": {"height_A": -1.11, "neighbours_A": {"Ru": [2.63, 2.63, 2.65, 2.65, 2.65, 2.67, 2.69, 2.74, 2.85], "Ta": [2.74, 2.75, 3.14]}, "next_atom_beyond_those_A": 3.76, "Voronoi_volume_A3": 14.3}, "nearest_atom_to_that_site_now_A": 2.54, "Al_to_that_A": 2.59, "over_the_lowest_form_eV": {"r²SCAN": 1.21}}, {"form": "G", "Al": {"height_A": -1.19, "neighbours_A": {"Ru": [2.58, 2.59, 2.61, 2.62, 2.69, 2.69, 2.73, 2.8], "Ta": [2.82, 2.87, 2.97]}, "next_atom_beyond_those_A": 3.65, "Voronoi_volume_A3": 14.9, "from_the_nearest_Ru_site_A": 0.23, "Bader_charge_e": 1.69}, "emptiest_Ru_site_before_it_was_emptied": {"height_A": -1.11, "neighbours_A": {"Ta": [2.59, 2.88, 3.19], "Ru": [2.62, 2.64, 2.66, 2.68, 2.7, 2.71, 2.71, 2.76, 2.85]}, "next_atom_beyond_those_A": 3.7, "Voronoi_volume_A3": 14.5}, "nearest_atom_to_that_site_now_A": 2.39, "Al_to_that_A": 2.93, "over_the_lowest_form_eV": {"r²SCAN": 1.29}}], "lowest_form_over_the_lowest_state_of_Al_here_eV": {"r²SCAN": 1.31, "PBEsol": 1.43, "RPBE": 1.25}, "main_hops": [{"hop": 1, "between_forms": ["F", "E"], "atoms_that_move_A": [["Al", 2.65]], "Al_at_the_top": {"height_A": -1.15, "neighbours_A": {"Ru": [2.38, 2.48, 2.48], "Ta": [2.62]}, "next_atom_beyond_those_A": 2.92, "Voronoi_volume_A3": 18.1, "Bader_charge_e": 1.78}, "top_over_its_two_ends_eV": {"r²SCAN": [0.95, 0.96]}, "top_over_the_lowest_form_eV": {"r²SCAN": 2.16}}, {"hop": 2, "between_forms": ["G", "D"], "atoms_that_move_A": [["Ru", 2.93]], "Ru_at_the_top": {"height_A": -0.9, "neighbours_A": {"Ru": [2.47, 2.59], "Al": [2.5], "Ta": [2.53, 2.61]}, "next_atom_beyond_those_A": 3.06, "Voronoi_volume_A3": 17.4, "Bader_charge_e": -0.88}, "top_over_its_two_ends_eV": {"r²SCAN": [1.0, 1.2]}, "top_over_the_lowest_form_eV": {"r²SCAN": 2.29}}, {"hop": 3, "between_forms": ["one that isn't listed", "E"], "atoms_that_move_A": [["Ru", 2.85]], "Ru_at_the_top": {"height_A": -1.02, "neighbours_A": {"Al": [2.45], "Ru": [2.45, 2.51], "Ta": [2.47]}, "next_atom_beyond_those_A": 2.85, "Voronoi_volume_A3": 17.0, "Bader_charge_e": -0.85}, "top_over_the_lowest_form_eV": {"r²SCAN": 2.29}}], "lowest_route_along_[2-1-10]": {"hops_in_a_repeat": 22, "repeat_A": {"[2-1-10]": 10.82, "[01-10]": 0.0}, "highest_hop": 3, "migration_barrier_eV": {"r²SCAN": 2.29, "PBEsol": 2.5, "RPBE": 2.19}}, "lowest_route_along_[01-10]": {"hops_in_a_repeat": 22, "repeat_A": {"[2-1-10]": 5.41, "[01-10]": 9.37}, "highest_hop": 3, "migration_barrier_eV": {"r²SCAN": 2.29, "PBEsol": 2.5, "RPBE": 2.19}}}, {"defect": "Al as an interstitial, or on a site beside an interstitial Ru atom", "not_calculated": "The learned potential put this defect's forms, and any routes that it found, over 1 eV above another's."}], "result": {"in the perfect crystal": {"carried_in_r²SCAN_by": "Al in place of Ru, with one Ru vacancy", "activation_energy_eV": {"r²SCAN": 4.75, "PBEsol": 5.04, "RPBE": 4.43}}, "along [2-1-10]": {"carried_in_r²SCAN_by": "Al in place of Ru, with one Ru vacancy", "activation_energy_eV": {"r²SCAN": 3.6, "PBEsol": 3.93, "RPBE": 3.44}}, "along [01-10]": {"carried_in_r²SCAN_by": "Al in place of Ru, with one Ru vacancy", "activation_energy_eV": {"r²SCAN": 3.6, "PBEsol": 3.93, "RPBE": 3.44}}, "easiest_top_over_the_lowest_state_in_the_perfect_crystal_eV": {"r²SCAN": 3.27, "PBEsol": 3.62, "RPBE": 3.14}, "easiest_direction_less_the_perfect_crystal_eV": {"r²SCAN": -1.16, "PBEsol": -1.11, "RPBE": -1.0}, "with_the_segregation_energy_counted": {"about": "That difference plus the segregation energy is the change in the activation energy of the flux of Al, while it's dilute and in equilibrium with the perfect crystal. A strongly bound one soon fills its sites, and then gains less.", "easiest_direction_less_the_perfect_crystal_eV": {"r²SCAN": -1.48, "PBEsol": -1.42, "RPBE": -1.3}, "agreement": "The methods agree on the sign. In r²SCAN, PBEsol and RPBE that flux has a lower activation energy along the interface. They span 0.18 eV, or 12% of the largest."}, "log10_rates": {"about": "The common logarithm of (kT/h) exp(−E/kT), per second, with that activation energy as E. The prefactor is assumed, and entropies and correlation are left out, so it may be off by a few powers of ten.", "at_100_C": {"easiest direction": {"r²SCAN": -35.7, "PBEsol": -40.2, "RPBE": -33.6, "spread": 6.6}, "perfect crystal": {"r²SCAN": -51.3, "PBEsol": -55.2, "RPBE": -46.9, "spread": 8.3}}, "at_400_C": {"easiest direction": {"r²SCAN": -13.8, "PBEsol": -16.3, "RPBE": -12.6, "spread": 3.7}, "perfect crystal": {"r²SCAN": -22.4, "PBEsol": -24.6, "RPBE": -20.0, "spread": 4.6}}}}, "structures": {"of": "Al in place of Ru, with one Ru vacancy, at the interface, relaxed in r²SCAN", "cell_A": [[10.8172, 0.0, 0.0], [-5.4086, 9.368, 0.0], [-5.4086, 3.1227, 23.8692]], "interface_at_z_A": 11.93, "symbols": "N N N N N N N N N N N N N Ta Ta Ta Ta Ta Ta Ta Ta Ta Ta Ta Ta Ta Ru Ru Ru Ru Ru Ru Ru Ru Ru Ru Ru Ru Ru Ru Ru Ru Ta Ta Ta Ta Ta Ta Ta Ta Ta Ta Ta Ta Ta N N N N N N N N N N N N N Ta Ta Ta Ta Ta Ta Ta Ta Ta Ta Ta Ta Ta N N N N N N N N N N N N N Ta Ta Ta Ta Ta Ta Ta Ta Ta Ta Ta Ta Ta Ru Ru Ru Ru Ru Ru Ru Ru Ru Ru Ru Ru Ru Ru Ru Ru Ru Ru Ru Ru Ru Ru Ru Ru Ru Ru Ru Ru Ru Ru Ru Ru Ru Ru Ru Ru Ru Ru Ru Ru Ru Ru Ru Ru Ru Ru Ru Ru Ru Ru Ru Ru Ru Ru Ru Ru Ru Ru Ru Ru Ru Ru Ru Ru Ru Ru Ru Ru Ru Ru Ru Ru Ru Ru Ru Ru Ru Ru Al", "lowest_form_A": [[-4.16, 4.31, 20.25], [-6.24, 6.51, 20.22], [3.75, 3.62, 20.25], [2.49, 8.67, 20.22], [1.67, 5.8, 20.26], [0.85, 2.87, 20.22], [0.4, 10.81, 20.25], [-0.45, 7.92, 20.26], [-1.23, 5.02, 20.26], [-7.48, 11.51, 20.22], [-2.53, 10.08, 20.22], [-3.35, 7.19, 20.22], [-5.41, 9.37, 20.2], [-2.44, 3.79, 21.71], [-4.62, 5.99, 21.71], [5.4, 3.12, 21.71], [-6.66, 8.22, 21.67], [3.34, 5.36, 21.71], [-2.89, 11.74, 21.71], [-8.73, 10.37, 21.71], [1.23, 7.56, 21.71], [0.52, 4.52, 21.71], [-5.78, 11.02, 21.67], [-0.91, 9.58, 21.71], [-1.76, 6.65, 21.71], [-3.8, 8.86, 21.67], [-4.06, 8.63, 0.07], [-0.05, 1.54, 0.07], [-1.35, 3.87, 0.1], [-2.65, 6.15, 0.1], [-1.39, 8.6, 0.1], [2.66, 1.69, 0.11], [1.4, 4.0, 0.1], [-0.0, 6.24, 0.09], [1.24, 8.59, 0.1], [5.3, 1.58, 0.25], [4.12, 3.98, 0.25], [2.72, 6.27, 0.1], [4.09, 8.56, 0.07], [8.02, 1.46, 0.11], [6.79, 3.8, 0.25], [5.54, 6.21, 0.11], [-2.38, 3.85, 13.03], [-4.59, 6.03, 13.06], [5.43, 3.17, 13.1], [-6.64, 8.25, 13.09], [3.36, 5.38, 13.08], [2.54, 2.41, 13.07], [2.13, 10.41, 13.08], [1.28, 7.6, 13.08], [0.55, 4.59, 13.07], [-5.76, 11.06, 13.09], [-0.88, 9.64, 13.1], [-1.64, 6.74, 12.9], [-3.77, 8.88, 13.08], [-4.12, 4.35, 14.52], [4.61, 6.54, 14.56], [3.77, 3.64, 14.53], [2.52, 8.71, 14.57], [1.7, 5.84, 14.53], [0.87, 2.91, 14.55], [0.44, 10.84, 14.54], [-0.4, 7.97, 14.5], [-1.2, 5.09, 14.47], [-2.04, 2.18, 14.56], [-2.51, 10.11, 14.56], [-3.3, 7.21, 14.49], [-5.39, 9.4, 14.57], [-2.47, 3.87, 15.93], [-4.55, 6.02, 15.94], [5.43, 3.15, 15.95], [-6.64, 8.2, 15.96], [3.35, 5.32, 15.95], [2.51, 2.43, 15.95], [2.1, 10.36, 15.96], [1.26, 7.48, 15.95], [0.44, 4.6, 15.94], [-5.8, 11.08, 15.96], [-0.83, 9.63, 15.95], [-1.64, 6.74, 15.9], [-3.73, 8.9, 15.95], [-4.14, 4.34, 17.38], [-6.22, 6.5, 17.39], [3.76, 3.63, 17.39], [2.5, 8.67, 17.39], [1.68, 5.79, 17.39], [0.85, 2.91, 17.39], [0.42, 10.83, 17.39], [-0.42, 7.94, 17.38], [-1.23, 5.07, 17.37], [-7.48, 11.55, 17.39], [-2.49, 10.11, 17.39], [-3.31, 7.21, 17.37], [-5.4, 9.38, 17.38], [-2.48, 3.85, 18.82], [-4.57, 6.01, 18.82], [5.41, 3.13, 18.83], [-6.66, 8.18, 18.81], [3.34, 5.3, 18.83], [-2.91, 11.78, 18.82], [-8.74, 10.34, 18.83], [1.24, 7.46, 18.83], [0.43, 4.58, 18.83], [-5.82, 11.06, 18.81], [-0.84, 9.61, 18.83], [-1.66, 6.72, 18.82], [-3.74, 8.89, 18.81], [-5.43, 9.35, 2.24], [-1.4, 2.29, 2.25], [-2.71, 4.65, 2.27], [-4.05, 7.03, 2.27], [-2.74, 9.39, 2.26], [1.31, 2.33, 2.27], [-0.02, 4.66, 2.23], [-1.37, 7.01, 2.23], [-0.04, 9.35, 2.28], [4.0, 2.35, 2.33], [2.7, 4.69, 2.28], [1.34, 7.01, 2.22], [2.69, 9.32, 2.27], [6.74, 2.28, 2.32], [5.43, 4.68, 2.34], [4.08, 7.01, 2.26], [4.03, 8.55, 4.39], [8.09, 1.51, 4.4], [6.74, 3.86, 4.4], [5.39, 6.23, 4.39], [-4.08, 8.58, 4.38], [-0.04, 1.53, 4.38], [-1.37, 3.86, 4.37], [-2.72, 6.22, 4.39], [-1.39, 8.56, 4.36], [2.66, 1.54, 4.4], [1.32, 3.88, 4.38], [-0.02, 6.21, 4.34], [1.32, 8.55, 4.4], [5.37, 1.52, 4.42], [4.03, 3.89, 4.42], [2.68, 6.22, 4.38], [2.67, 9.3, 6.56], [6.72, 2.29, 6.55], [5.38, 4.65, 6.56], [4.03, 6.97, 6.55], [-5.45, 9.33, 6.54], [-1.4, 2.29, 6.54], [-2.76, 4.64, 6.49], [-4.08, 6.99, 6.51], [-2.73, 9.33, 6.57], [1.3, 2.3, 6.55], [-0.06, 4.64, 6.54], [-1.38, 7.0, 6.48], [-0.05, 9.31, 6.56], [4.01, 2.29, 6.56], [2.65, 4.64, 6.54], [1.32, 6.97, 6.52], [4.04, 8.52, 8.68], [8.06, 1.47, 8.67], [6.68, 3.82, 8.68], [5.39, 6.19, 8.68], [-4.1, 8.59, 8.69], [-0.08, 1.5, 8.66], [-1.44, 3.84, 8.64], [-1.4, 8.5, 8.71], [2.63, 1.54, 8.68], [1.26, 3.86, 8.65], [-0.08, 6.21, 8.61], [1.32, 8.48, 8.67], [5.36, 1.48, 8.68], [4.01, 3.85, 8.66], [2.69, 6.17, 8.66], [2.67, 9.19, 10.84], [6.65, 2.25, 10.82], [5.31, 4.57, 10.85], [4.09, 6.91, 10.84], [-5.47, 9.36, 10.86], [-1.5, 2.24, 10.82], [-2.83, 4.79, 10.76], [-3.89, 7.04, 10.81], [-2.69, 9.4, 10.82], [1.18, 2.38, 10.84], [-0.25, 4.71, 10.72], [0.01, 9.26, 10.83], [4.04, 2.3, 10.82], [2.65, 4.54, 10.79], [1.27, 6.8, 10.74], [-2.72, 6.22, 8.62]], "top_of_the_easiest_route_A": [[-4.16, 4.31, 20.25], [-6.24, 6.51, 20.22], [3.75, 3.62, 20.25], [2.49, 8.67, 20.22], [1.67, 5.8, 20.26], [0.85, 2.87, 20.22], [0.4, 10.81, 20.25], [-0.45, 7.92, 20.26], [-1.23, 5.02, 20.26], [-7.48, 11.51, 20.22], [-2.53, 10.08, 20.22], [-3.35, 7.19, 20.22], [-5.41, 9.37, 20.2], [-2.44, 3.79, 21.71], [-4.62, 5.99, 21.71], [5.4, 3.12, 21.71], [-6.66, 8.22, 21.67], [3.34, 5.36, 21.71], [-2.89, 11.74, 21.71], [-8.73, 10.37, 21.71], [1.23, 7.56, 21.71], [0.52, 4.52, 21.71], [-5.78, 11.02, 21.67], [-0.91, 9.58, 21.71], [-1.76, 6.65, 21.71], [-3.8, 8.86, 21.67], [-4.06, 8.63, 0.07], [-0.05, 1.54, 0.07], [-1.35, 3.87, 0.1], [-2.65, 6.15, 0.1], [-1.39, 8.6, 0.1], [2.66, 1.69, 0.11], [1.4, 4.0, 0.1], [-0.0, 6.24, 0.09], [1.24, 8.59, 0.1], [5.3, 1.58, 0.25], [4.12, 3.98, 0.25], [2.72, 6.27, 0.1], [4.09, 8.56, 0.07], [8.02, 1.46, 0.11], [6.79, 3.8, 0.25], [5.54, 6.21, 0.11], [-2.45, 3.79, 13.06], [-4.63, 6.01, 13.02], [5.37, 3.07, 13.03], [-6.67, 8.22, 13.1], [3.32, 5.36, 13.06], [2.54, 2.32, 13.01], [2.06, 10.32, 13.08], [1.22, 7.51, 13.11], [0.53, 4.52, 13.07], [-5.78, 11.01, 13.1], [-0.87, 9.48, 13.13], [-1.73, 6.64, 13.03], [-3.8, 8.83, 13.1], [-4.16, 4.28, 14.49], [4.57, 6.49, 14.54], [3.76, 3.6, 14.5], [2.49, 8.66, 14.56], [1.67, 5.78, 14.54], [0.87, 2.84, 14.54], [0.4, 10.77, 14.55], [-0.44, 7.87, 14.57], [-1.22, 5.0, 14.52], [-2.06, 2.13, 14.54], [-2.51, 10.04, 14.56], [-3.35, 7.17, 14.54], [-5.41, 9.35, 14.58], [-2.49, 3.82, 15.94], [-4.58, 5.98, 15.93], [5.41, 3.1, 15.93], [-6.66, 8.16, 15.96], [3.33, 5.28, 15.94], [2.5, 2.39, 15.93], [2.07, 10.32, 15.96], [1.24, 7.43, 15.97], [0.43, 4.55, 15.95], [-5.82, 11.03, 15.96], [-0.84, 9.58, 15.97], [-1.67, 6.69, 15.95], [-3.75, 8.86, 15.96], [-4.16, 4.3, 17.38], [-6.24, 6.47, 17.38], [3.75, 3.6, 17.38], [2.48, 8.64, 17.39], [1.66, 5.76, 17.39], [0.84, 2.88, 17.38], [0.41, 10.8, 17.39], [-0.43, 7.9, 17.4], [-1.25, 5.02, 17.39], [-7.49, 11.52, 17.39], [-2.5, 10.08, 17.39], [-3.33, 7.18, 17.38], [-5.41, 9.36, 17.39], [-2.49, 3.83, 18.82], [-4.58, 5.99, 18.82], [5.4, 3.12, 18.82], [-6.66, 8.16, 18.81], [3.33, 5.28, 18.82], [-2.91, 11.77, 18.82], [-8.75, 10.32, 18.83], [1.24, 7.44, 18.84], [0.42, 4.56, 18.83], [-5.82, 11.04, 18.81], [-0.85, 9.6, 18.83], [-1.67, 6.71, 18.83], [-3.75, 8.88, 18.81], [-5.42, 9.38, 2.24], [-1.38, 2.32, 2.25], [-2.7, 4.68, 2.27], [-4.04, 7.06, 2.26], [-2.73, 9.42, 2.25], [1.32, 2.37, 2.26], [-0.01, 4.69, 2.23], [-1.36, 7.04, 2.24], [-0.02, 9.37, 2.28], [4.02, 2.38, 2.33], [2.71, 4.71, 2.27], [1.35, 7.04, 2.23], [2.7, 9.35, 2.26], [6.75, 2.31, 2.33], [5.44, 4.71, 2.32], [4.09, 7.03, 2.26], [4.05, 8.6, 4.38], [8.12, 1.55, 4.39], [6.77, 3.92, 4.41], [5.42, 6.28, 4.38], [-4.06, 8.62, 4.38], [-0.02, 1.58, 4.38], [-1.36, 3.92, 4.38], [-2.7, 6.28, 4.36], [-1.37, 8.61, 4.38], [2.67, 1.59, 4.38], [1.33, 3.93, 4.39], [-0.0, 6.27, 4.38], [1.34, 8.59, 4.39], [5.4, 1.57, 4.4], [4.04, 3.94, 4.41], [2.7, 6.27, 4.38], [2.69, 9.36, 6.56], [6.77, 2.37, 6.52], [5.4, 4.72, 6.51], [4.07, 7.05, 6.55], [-5.43, 9.39, 6.54], [-1.37, 2.37, 6.53], [-2.71, 4.73, 6.51], [-4.05, 7.07, 6.54], [-2.72, 9.42, 6.53], [1.33, 2.38, 6.55], [-0.04, 4.72, 6.54], [-1.34, 7.09, 6.54], [-0.0, 9.39, 6.55], [4.04, 2.37, 6.52], [2.68, 4.71, 6.54], [1.36, 7.05, 6.55], [4.06, 8.59, 8.66], [8.1, 1.54, 8.64], [6.72, 3.96, 8.62], [5.46, 6.27, 8.65], [-4.08, 8.65, 8.67], [-0.04, 1.59, 8.65], [-1.43, 3.92, 8.65], [-2.66, 6.35, 8.6], [-1.38, 8.69, 8.66], [2.69, 1.66, 8.67], [1.26, 3.95, 8.65], [-0.01, 6.3, 8.67], [1.3, 8.57, 8.74], [5.44, 1.65, 8.57], [4.05, 3.89, 8.62], [2.77, 6.24, 8.63], [2.64, 9.19, 10.87], [5.26, 4.46, 10.88], [4.23, 6.95, 10.84], [-5.49, 9.39, 10.84], [-1.41, 2.35, 10.84], [-2.81, 4.9, 10.77], [-3.86, 7.18, 10.84], [-2.76, 9.56, 10.82], [1.15, 2.46, 10.83], [-0.34, 4.85, 10.77], [-0.79, 7.64, 10.94], [4.99, 1.09, 10.92], [2.73, 4.39, 10.76], [1.56, 6.63, 10.8], [6.97, 2.53, 10.76]]}, "run_times": ["search for forms and paths on the learned potential PET-MAD, 19 runs (95 to 187 atoms): 2 to 2,809 s each on 8 vCPUs (AMD EPYC, Intel Xeon).", "search for forms and paths on the learned potential PET-MAD, 2 runs (186 to 188 atoms): 1,912 to 5,176 s each on 16 vCPUs (AMD EPYC, Intel Xeon).", "force constants on the learned potential PET-MAD, from which DFT's optimiser starts, 14 runs (186 to 187 atoms): 57 to 331 s each on 8 vCPUs (AMD EPYC, Intel Xeon).", "r²SCAN relaxations of forms, paths and saddles in the DFT code, 17 runs (186 to 187 atoms): 12 to 194 s each on one H100.", "r²SCAN single point, with a search for lower electronic states, in the DFT code, 13 runs (186 to 187 atoms): 91 to 120 s each on one H100.", "PBEsol stresses of the perfect crystal, for its lattice, in the DFT code (2 atoms): 13 s on 16 vCPUs (AMD EPYC).", "PBEsol single point, with a search for lower electronic states, in the DFT code, 4 runs (186 to 187 atoms): 46 to 48 s each on one H100.", "RPBE stresses of the perfect crystal, for its lattice, in the DFT code (2 atoms): 13 s on 16 vCPUs (AMD EPYC).", "RPBE single point, with a search for lower electronic states, in the DFT code, 4 runs (186 to 187 atoms): 47 to 62 s each on one H100.", "r²SCAN single point, with a search for lower electronic states, in the DFT code (187 atoms): 1,473 s on 16 vCPUs (AMD EPYC).", "PBEsol single point, with a search for lower electronic states, in the DFT code (187 atoms): 732 s on 16 vCPUs (AMD EPYC).", "RPBE single point, with a search for lower electronic states, in the DFT code (187 atoms): 867 s on 16 vCPUs (AMD EPYC).", "r²SCAN relaxations of forms, paths and saddles in the DFT code, 12 runs (95 to 96 atoms): 155 to 854 s each on 8 vCPUs (AMD EPYC 9755).", "r²SCAN single point, with a search for lower electronic states, in the DFT code, 7 runs (95 to 96 atoms): 584 to 1,458 s each on 8 vCPUs (AMD EPYC, AMD EPYC 9755, Intel Xeon 6975P-C).", "PBEsol single point, with a search for lower electronic states, in the DFT code, 5 runs (95 to 96 atoms): 327 to 696 s each on 8 vCPUs (AMD EPYC, AMD EPYC 9755).", "RPBE single point, with a search for lower electronic states, in the DFT code, 5 runs (95 to 96 atoms): 338 to 792 s each on 8 vCPUs (AMD EPYC, AMD EPYC 9755)."]}